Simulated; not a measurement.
{"material": "Fm-3m HfN(100) on C2/c LuNbO₄(010)", "family": "metals on semiconductors and insulators", "design": {"substrate": "LuNbO4", "film": "HfN", "fit": 1}, "method": "One abrupt interface between two stoichiometric slabs in vacuum, at 0 K, with the film strained to the substrate. Indices are on the axes of each space group's standard setting. Each crystal was relaxed beforehand in r²SCAN+rVV10 in VASP. The learned potential PET-MAD ranked its faces and endings, and with D3 chose the arrangement, and but for magnetic metals and some other magnets set the film's thinning and inner displacements and each slab's far face, which DFT holds as they are. r²SCAN+rVV10 in our DFT code (PAW, 480 eV, dipole correction) relaxed up to 6 Å on each side of the interface, and the same atoms of each slab alone, for up to three pairs of endings. The values are those of the pair with the highest work of separation less the cost of its two cuts, which is the potential's less what the bare slabs gain in DFT. Band edges are those of the unstrained bulk crystals in HSE06, plus any spin–orbit shift from r²SCAN in VASP, lined up by the atoms' potentials in each slab's middle, and followed to the interface along any field there.", "check_against_measurements": {"summary": "The barriers were compared with published measurements on 249 pairs, whatever face was measured and with a pair's two barriers related by its measured gap, and were 0.45 eV off for electrons and 0.53 for holes (root mean square), with the largest misses on wide gaps. Their differences between two substrates under one metal beat predicting none, though for electrons only narrowly without the gaps of over 5 eV, but those between two metals on one substrate didn't: they were 0.44 eV off against 0.38, though 70% of those measured at 0.2 eV or more had the right sign. The works were compared with those of 62 pairs, mostly from liquid drops on ceramics or glass and then raised by 28% (the median by which the solid metals' calculated surface energies exceed their liquids' measured surface tensions), and were 0.76 J/m² too high on average, most of all on nitrides, SiC and diamond, and their differences were worse than predicting none (1.04 against 0.54 J/m²). The dipole is unchecked. Where two metals' barriers were calculated to differ by 0.65 eV or more, the measured difference was typically a third of that, so a ranking of metals is the calculation's, and may not hold in real contacts. The 25 electron barriers that were calculated at 0.6 eV or less, with 1.5 eV or more for holes, were 0.5 eV too low on average. About a fifth of the library was added after this comparison: most of its magnets, ordered alloys and semimetals, every crystal of over 24 atoms, and those with Pr, Nd or a noble gas. Eleven electron barriers with those metals, seven of them Cr's, were then 0.77 eV off, or 0.43 without Cr on BN, which was 2.2 eV too low. Three more were stopped unfinished.", "properties": {"electron barrier": {"bar": "missed, with an error in a change of substrate of 0.63 eV, against a bar of 0.40 and 1.31 for predicting no change", "least_change_taken_as_resolved": "0.65 eV"}, "hole barrier": {"bar": "missed, with an error in a change of substrate of 0.80 eV, against a bar of 0.40 and 1.71 for predicting no change", "least_change_taken_as_resolved": "0.8 eV"}}, "failed": {"a barrier's change between two metals on one substrate": "an error of 0.44 eV, against a bar of 0.40 and 0.38 for predicting no change", "work of separation": "an error in a change of 1.04 J/m², against a bar of 0.45 and 0.54 for predicting no change"}}, "known_limit": "Against measurements of liquid metals on crystals with a gap, this method's works of separation did worse than predicting no change. They are those of ideal, clean faces, and can be many times the measured ones, above all on diamond, SiC and nitrides. Where our DFT code holds a lanthanide's 4f shell in the core, it uses pslibrary's PAW files with an added f projector. That projector was set by agreement with VASP, so a repeat in VASP isn't wholly independent.", "warnings": ["The 4f electrons of Lu are held in the core, as for a trivalent atom, by pslibrary's PAW files with an added f projector that was set by agreement with VASP.", "Nothing tests how far the two crystals would react in time, or whether this interface could be grown. Other faces, endings or oxygen contents can give very different values."], "caution": "Some of these results are doubtful; see the notes after them.", "substrate": {"formula": "LuNbO4", "space_group": "C2/c", "lattice_lengths_A": [6.954, 10.71, 5.019], "face": "(010)", "cells_in_the_ending": 1, "outer_planes_before_relaxing": "O₂, LuNb at 1.0 Å, O₂ at 1.9 Å, O₂ at 2.6 Å", "on_the_relaxed_bare_face": "each element's outermost atom lies at a depth of 0.0 Å for O, 1.0 Å for Lu and 1.0 Å for Nb", "hse06_gap_eV": 5.2, "r2scan_rvv10_gap_without_spin_orbit_coupling_eV": 4.1, "spin_orbit_coupling_included": true, "bare_ionisation_energy_eV": 8.66, "bare_electron_affinity_eV": 3.46}, "film": {"formula": "HfN", "space_group": "Fm-3m", "lattice_lengths_A": [4.514, 4.514, 4.514], "face": "(100)", "cells_in_the_ending": 1, "outer_planes_before_relaxing": "HfN, HfN at 2.3 Å", "on_the_relaxed_bare_face": "each element's outermost atom lies at a depth of 0.0 Å for N and 0.1 Å for Hf", "note": "The lattice lengths are the unstrained crystal's, and the bare levels the strained film's.", "bare_work_function_eV": 2.18}, "fit": "5 cells of HfN(100) on 2 of LuNbO₄(010), with [031] along [100], in 51.7 Å² and 156 atoms; the film is strained by +4.5% and −2.9% in the plane and −0.1% along its normal", "values": {"electron_barrier_eV": 0.79, "hole_barrier_eV": 4.41, "work_of_separation_J_per_m2": 1.61, "shortest_distance_across_A": 2.05, "interface_dipole_eV": -2.07}, "standard_errors": {}, "definitions": {"electron_barrier_eV": "The substrate's conduction edge less the Fermi level.", "hole_barrier_eV": "The Fermi level less the substrate's valence edge.", "work_of_separation_J_per_m2": "The energy to part the interface into two relaxed slabs, with the film still strained.", "shortest_distance_across_A": "The shortest distance between an atom of the substrate and one of the film.", "interface_dipole_eV": "How far joining raises the film's levels against the substrate's, from where a common vacuum level puts them."}, "search": ["the learned potential PET-MAD, with D3's dispersion, relaxed 32 placings, and has a work of separation of 1.53 J/m² for this one", "LuNbO₄ ends, before relaxing and in one cell of its face, in O₂, LuNb at 1.0 Å, O₂ at 1.9 Å, O₂ at 2.6 Å", "HfN ends, before relaxing and in one cell of its face, in HfN, HfN at 2.3 Å"], "other_endings": [], "bonding": "shortest distance across 2.05 Å (Hf–O, the film's atom first); contacts within 1.17 times their covalent radii and 0.7 Å of both atoms' shortest: Hf–O 9.7 per nm² at 2.05–2.16 Å, N–Lu 1.9 per nm² at 2.68 Å", "structure": {"cell_A": [[-4.673, 5.151, 0.0], [-5.365, -5.151, 0.0], [0.0, 0.0, 48.0]], "symbols": "O O Lu Nb O O O O Nb Lu O O O O Lu Nb O O O O Nb Lu O O O O Lu Nb O O O O Nb Lu O O O O Lu Nb O O O O Nb Lu O O O O Lu Nb O O O O Nb Lu O O O O Lu Nb O O O O Nb Lu O O O O Lu Nb O O O O Nb Lu O O O O Lu Nb O O O O Nb Lu O O Hf N Hf N Hf N Hf N Hf N Hf N Hf N Hf N Hf N Hf N Hf N Hf N Hf N Hf N Hf N Hf N Hf N Hf N Hf N Hf N Hf N Hf N Hf N Hf N Hf N Hf N Hf N Hf N Hf N Hf N", "substrate_atoms": 96, "positions_from_the_learned_potential_A": [[-4.89, 4.06, 6.92], [-2.29, 1.11, 6.92], [-3.59, 2.58, 7.92], [-1.26, 0.01, 7.95], [-7.49, -1.24, 8.79], [-5.4, -3.9, 8.79], [-2.59, 1.31, 9.59], [-4.59, 3.85, 9.59], [-3.76, 0.0, 10.37], [-6.45, -2.57, 10.6], [-5.32, -4.29, 11.48], [-7.57, -0.86, 11.48], [-2.38, 1.71, 12.32], [-5.15, -1.71, 12.32], [-1.25, 0.0, 13.23], [-3.59, 2.58, 13.43], [-4.74, 1.28, 14.27], [-7.81, -1.28, 14.27], [-5.3, -1.28, 14.95], [-2.23, 1.28, 14.95], [-6.45, -2.58, 15.79], [-3.76, -0.0, 15.98], [-7.66, -1.71, 16.89], [-4.89, 1.71, 16.89], [-4.72, 4.28, 17.68], [-2.47, 0.87, 17.68], [-3.59, 2.58, 18.59], [-1.25, -0.0, 18.79], [-7.42, -1.29, 19.62], [-5.47, -3.86, 19.62], [-2.62, 1.29, 20.3], [-4.57, 3.86, 20.3], [-3.76, -0.0, 21.14], [-6.45, -2.58, 21.34], [-5.32, -4.28, 22.25], [-7.57, -0.87, 22.25], [-2.36, 1.69, 23.19], [-5.16, -1.7, 23.03], [-6.21, 0.01, 23.93], [-3.61, 2.61, 24.18], [-4.6, 1.3, 25.1], [-7.62, -1.5, 25.11], [-5.08, -1.3, 25.65], [-2.39, 1.64, 27.46], [-6.1, -2.67, 26.77], [-4.3, 0.29, 27.06], [-6.54, -0.76, 27.6], [-5.25, 2.2, 27.7], [-5.23, -1.09, 6.92], [-7.31, 1.11, 6.92], [-3.94, -2.57, 7.92], [-6.28, 0.01, 7.95], [-2.48, -1.24, 8.79], [-5.05, 1.25, 8.79], [-7.61, 1.31, 9.59], [-4.93, -1.31, 9.59], [-8.78, 0.0, 10.37], [-6.1, 2.58, 10.6], [-4.97, 0.86, 11.48], [-2.56, -0.86, 11.48], [-7.4, 1.71, 12.32], [-4.8, 3.44, 12.32], [-6.27, 0.0, 13.23], [-3.94, -2.58, 13.43], [-5.08, -3.87, 14.27], [-2.79, -1.28, 14.27], [-4.95, 3.87, 14.95], [-7.25, 1.28, 14.95], [-6.1, 2.58, 15.79], [-8.78, 0.0, 15.98], [-2.64, -1.71, 16.89], [-5.24, -3.44, 16.89], [-5.06, -0.87, 17.68], [-7.48, 0.87, 17.68], [-3.94, -2.58, 18.59], [-6.27, 0.0, 18.79], [-2.4, -1.29, 19.62], [-5.13, 1.29, 19.62], [-7.64, 1.29, 20.3], [-4.91, -1.29, 20.3], [-8.78, -0.0, 21.14], [-6.1, 2.58, 21.34], [-4.98, 0.87, 22.25], [-2.55, -0.87, 22.25], [-7.42, 1.73, 23.15], [-4.78, 3.43, 23.01], [-1.18, -0.03, 23.86], [-4.0, -2.5, 24.21], [-5.27, -3.75, 25.11], [-2.69, -1.18, 24.91], [-4.87, 3.95, 25.66], [-7.29, 1.38, 25.73], [-6.41, 2.96, 26.42], [-8.5, -0.18, 26.59], [-3.03, -1.46, 27.62], [-5.01, -4.01, 27.72], [-5.6, -2.55, 40.9], [-2.31, 1.57, 41.08], [-2.31, 1.57, 38.74], [-5.6, -2.55, 38.77], [-5.6, -2.55, 36.5], [-2.31, 1.57, 36.5], [-2.32, 1.56, 34.24], [-5.6, -2.55, 34.28], [-5.62, -2.55, 32.03], [-2.31, 1.56, 31.94], [-2.32, 1.57, 29.67], [-5.62, -2.52, 29.83], [-4.39, 0.54, 40.9], [-6.46, -0.49, 41.08], [-6.46, -0.49, 38.74], [-4.39, 0.54, 38.77], [-4.39, 0.54, 36.5], [-6.47, -0.49, 36.5], [-6.47, -0.49, 34.24], [-4.39, 0.53, 34.25], [-4.38, 0.53, 31.98], [-6.47, -0.5, 31.96], [-6.52, -0.53, 29.69], [-4.37, 0.46, 29.63], [-7.33, 1.57, 40.9], [-9.4, 0.54, 41.08], [-9.41, 0.54, 38.74], [-7.33, 1.57, 38.77], [-7.33, 1.57, 36.5], [-9.41, 0.54, 36.5], [-9.41, 0.53, 34.25], [-7.33, 1.56, 34.28], [-7.32, 1.56, 32.02], [-9.41, 0.54, 31.97], [-4.78, -4.57, 29.76], [-7.34, 1.54, 29.78], [-1.44, -0.49, 40.9], [-3.52, -1.52, 41.08], [-3.52, -1.52, 38.74], [-1.44, -0.49, 38.77], [-1.45, -0.49, 36.5], [-3.52, -1.52, 36.5], [-3.52, -1.52, 34.24], [-1.45, -0.49, 34.28], [-1.45, -0.49, 32.02], [-3.52, -1.53, 31.96], [-3.46, -1.56, 29.75], [-1.42, -0.49, 29.79], [-8.54, -1.52, 40.9], [-5.25, 2.6, 41.08], [-5.25, 2.6, 38.74], [-8.54, -1.52, 38.77], [-8.54, -1.52, 36.5], [-5.25, 2.6, 36.5], [-5.25, 2.59, 34.24], [-8.54, -1.52, 34.26], [-8.56, -1.53, 32.0], [-5.25, 2.59, 31.97], [-5.23, 2.59, 29.76], [-8.57, -1.5, 29.7]], "relaxed_positions_A": [[-4.89, 4.06, 6.92], [-2.29, 1.11, 6.92], [-3.59, 2.58, 7.92], [-1.26, 0.01, 7.95], [-7.49, -1.24, 8.79], [-5.4, -3.9, 8.79], [-2.59, 1.31, 9.59], [-4.59, 3.85, 9.59], [-3.76, 0.0, 10.37], [-6.45, -2.57, 10.6], [-5.32, -4.29, 11.48], [-7.57, -0.86, 11.48], [-2.38, 1.71, 12.32], [-5.15, -1.71, 12.32], [-1.25, 0.0, 13.23], [-3.59, 2.58, 13.43], [-4.74, 1.28, 14.27], [-7.81, -1.28, 14.27], [-5.3, -1.28, 14.95], [-2.23, 1.28, 14.95], [-6.45, -2.58, 15.79], [-3.76, 0.0, 15.98], [-7.66, -1.71, 16.89], [-4.89, 1.71, 16.89], [-4.72, 4.28, 17.68], [-2.47, 0.87, 17.68], [-3.59, 2.58, 18.59], [-1.25, 0.0, 18.79], [-7.42, -1.29, 19.62], [-5.47, -3.86, 19.62], [-2.62, 1.29, 20.3], [-4.57, 3.86, 20.3], [-3.76, 0.0, 21.14], [-6.45, -2.58, 21.34], [-5.32, -4.28, 22.25], [-7.57, -0.87, 22.25], [-2.37, 1.69, 23.08], [-5.19, -1.72, 23.0], [-6.22, -0.02, 23.91], [-3.61, 2.54, 24.15], [-4.62, 1.21, 25.02], [-7.75, -1.4, 25.04], [-5.24, -1.34, 25.61], [-2.57, 1.76, 27.52], [-6.36, -2.78, 26.48], [-4.62, 0.3, 27.0], [-6.7, -0.61, 27.58], [-5.47, 2.22, 27.69], [-5.23, -1.09, 6.92], [-7.31, 1.11, 6.92], [-3.94, -2.57, 7.92], [-6.28, 0.01, 7.95], [-2.48, -1.24, 8.79], [-5.05, 1.25, 8.79], [-7.61, 1.31, 9.59], [-4.93, -1.31, 9.59], [-8.78, 0.0, 10.37], [-6.1, 2.58, 10.6], [-4.97, 0.86, 11.48], [-2.56, -0.86, 11.48], [-7.4, 1.71, 12.32], [-4.8, 3.44, 12.32], [-6.27, 0.0, 13.23], [-3.94, -2.58, 13.43], [-5.08, -3.87, 14.27], [-2.79, -1.28, 14.27], [-4.95, 3.87, 14.95], [-7.25, 1.28, 14.95], [-6.1, 2.58, 15.79], [-8.78, 0.0, 15.98], [-2.64, -1.71, 16.89], [-5.24, -3.44, 16.89], [-5.06, -0.87, 17.68], [-7.48, 0.87, 17.68], [-3.94, -2.58, 18.59], [-6.27, 0.0, 18.79], [-2.4, -1.29, 19.62], [-5.13, 1.29, 19.62], [-7.64, 1.29, 20.3], [-4.91, -1.29, 20.3], [-8.78, 0.0, 21.14], [-6.1, 2.58, 21.34], [-4.98, 0.87, 22.25], [-2.55, -0.87, 22.25], [-7.37, 1.72, 23.07], [-4.8, 3.44, 23.03], [-1.19, 0.01, 23.89], [-3.96, -2.53, 24.17], [-5.17, -3.85, 25.04], [-2.78, -1.11, 24.84], [-4.99, 3.93, 25.68], [-7.27, 1.43, 25.68], [-6.61, 3.09, 26.42], [-8.6, -0.09, 26.51], [-3.24, -1.3, 27.61], [-5.23, -4.05, 27.65], [-5.79, -2.49, 40.88], [-2.5, 1.63, 41.07], [-2.5, 1.63, 38.73], [-5.79, -2.49, 38.75], [-5.79, -2.49, 36.48], [-2.5, 1.63, 36.48], [-2.51, 1.63, 34.21], [-5.79, -2.49, 34.28], [-5.81, -2.49, 32.01], [-2.51, 1.62, 31.9], [-2.51, 1.64, 29.6], [-5.8, -2.46, 29.83], [-4.58, 0.6, 40.88], [-6.65, -0.43, 41.07], [-6.65, -0.43, 38.73], [-4.58, 0.6, 38.75], [-4.58, 0.6, 36.48], [-6.66, -0.43, 36.48], [-6.66, -0.43, 34.22], [-4.58, 0.6, 34.26], [-4.58, 0.59, 31.99], [-6.66, -0.43, 31.92], [-6.71, -0.46, 29.62], [-4.57, 0.53, 29.67], [-7.52, 1.63, 40.88], [-9.6, 0.6, 41.07], [-9.6, 0.6, 38.73], [-7.52, 1.63, 38.75], [-7.52, 1.63, 36.48], [-9.6, 0.6, 36.48], [-9.6, 0.6, 34.22], [-7.52, 1.63, 34.27], [-7.53, 1.61, 32.01], [-9.61, 0.61, 31.93], [-4.99, -4.51, 29.68], [-7.55, 1.6, 29.79], [-1.63, -0.43, 40.88], [-3.71, -1.46, 41.07], [-3.71, -1.46, 38.73], [-1.63, -0.43, 38.75], [-1.64, -0.43, 36.48], [-3.71, -1.46, 36.48], [-3.71, -1.46, 34.2], [-1.64, -0.43, 34.28], [-1.63, -0.42, 32.01], [-3.71, -1.47, 31.92], [-3.66, -1.49, 29.72], [-1.62, -0.43, 29.79], [-8.73, -1.46, 40.88], [-5.44, 2.66, 41.07], [-5.44, 2.66, 38.73], [-8.73, -1.46, 38.75], [-8.73, -1.46, 36.48], [-5.44, 2.66, 36.48], [-5.44, 2.65, 34.2], [-8.73, -1.46, 34.27], [-8.74, -1.45, 32.01], [-5.45, 2.65, 31.93], [-5.41, 2.65, 29.71], [-8.76, -1.43, 29.73]], "largest_force_eV_per_A": 0.071}, "notes_on_the_results": {"warnings": ["The joined cell has rearranged, moving an atom of O in LuNbO₄ by 2.0 Å, and another search could end elsewhere.", "The crystals have begun to react or mix, and the values include that. These atoms have lost at least half of their shortest bonds to their own crystal, and are bonded to the other: 1 O of LuNbO₄ (from Nb to Hf)."]}, "run_times": ["structure search with the learned potential PET-MAD and D3 (156 atoms): 441 s on 16 vCPUs (AMD EPYC).", "r²SCAN+rVV10 potentials and edges of a bulk crystal in our DFT code (12 atoms): 8 s on 16 vCPUs (AMD EPYC).", "HSE06 band edges of a bulk crystal in our DFT code (12 atoms): 42 s on 16 vCPUs (AMD EPYC).", "r²SCAN+rVV10 relaxation of a slab in our DFT code, 3 runs (96 to 156 atoms): 196 to 3,813 s each on 16 vCPUs (AMD EPYC).", "r²SCAN+rVV10 single point of a slab in our DFT code, 2 runs (96 to 156 atoms): 312 to 5,030 s each on 16 vCPUs (AMD EPYC).", "r²SCAN+rVV10 relaxation of a slab in our DFT code (60 atoms): 88 s on 16 vCPUs (AMD EPYC).", "r²SCAN+rVV10 single point of a slab in our DFT code (60 atoms): 111 s on 16 vCPUs (AMD EPYC)."]}